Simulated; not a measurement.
{"property": "nucleation of a metal on a surface: a small cluster, flat against heaped", "metal": "Ag", "atoms": 4, "substrate": "Si(111), with one CH₃ on each top Si atom", "series": ["Ag clusters on Si(111), with one CH₃ on each top Si atom, by the number of atoms", "Clusters of 4 atoms on Si(111), with one CH₃ on each top Si atom, by the metal", "Clusters of 4 Ag atoms, by the substrate"], "slab": "The slab was cut from the bulk crystal, with 3 bilayers and an H-capped back. The lowest bilayer and its H are held. Its cell has 99 atoms. A cluster on top may be only metastable, and bindings can't be compared between metals here.", "method": "Plane-wave PAW DFT, with a dipole correction, a 2×2 k-mesh and 0.03 eV of Gaussian smearing, from which the energies are extrapolated to none. r²SCAN+rVV10 (cutoff 510 eV) chose the structures. PBEsol (510 eV) and rev-vdW-DF2 (510 eV) relaxed those again wherever they give a value, with no wider search. All are on r²SCAN+rVV10's lattice. HSE06+D3(BJ) (510 eV) gives single points on r²SCAN+rVV10's structures. In the DFT code each final energy had a search for lower electronic states with collinear spins, which doesn't try every magnetic order. There is no spin–orbit, zero-point or thermal term, and no vibrations were calculated. The free atom is in each method's lowest state, which needn't be the real atom's.", "search": "The learned potentials PET-MAD-S v1.6.0 and PET-OMat-S v1.0.0 (with D3) and a third one relaxed 450 random, grown and altered starts, and any that split or came within 4.3 Å of its periodic image was dropped. r²SCAN+rVV10 at 450 eV on a 1×1 k-mesh shifted off Γ began to relax 19 of their low structures, and went on with 8, of which 4 had the full settings. A potential also chose some of the relaxations' steps, but every structure here ends on DFT's own forces (at most 0.06 eV/Å, or 0.08 in the other relaxed methods).", "definitions": "A cluster is heaped if an atom sits on top of others, or stands over 1.2 Å above one and clearly further from the slab, so an upright one counts. Any other is called flat, and can be tilted, puckered or even three-dimensional. Either may be a saddle. One under which a bond of the slab has parted counts apart, as reacted. Reactions, alloying and defects weren't searched for. But for their difference, the energies are of the lower of flat and heaped, and a positive binding is a gain.", "known_errors": "This method missed our own marks against measurements. In r²SCAN+rVV10, dimers' binding on metals had a median error of 47% (0.09 eV; always guessing the measured median gives 34%), too strong in 6 of 14, with the right sign in 10 of 11 changes over 0.1 eV. Lone atoms' binding, nearly all on metals, had a median error of 26% (0.53 eV; always guessing the measured median gives 15%), too strong in 21 of 26, with the right sign in 48 of 62 changes over 0.1 eV. Whether the flat cluster of six is the lower gave the observed wetting in 50 of 59 pairs, and wrongly said 'wets' in 9 and 'does not wet' in 0, while guessing that metals alone are wetted gets 50. No nitride, silica or passivated face was among these. A search of twice the effort from another seed, on 25 random pairs of this sort, ended over 0.1 eV lower for 8 of 129 structures and as much higher for 1 (by at most 1.2 eV, or 11% of that one's binding against free atoms). It found 6 forms that the first hadn't, and missed 3. With a denser mesh (and a metal one layer thicker) or a wider sheet, the binding per atom of 12 clusters of four against free atoms moved by at most 0.09 eV (2%). Heaped less flat moved by at most 0.11 eV (10% of its mean size), but for one case whose new search missed the lowest heap, by 2.0 eV.", "energies_eV": {"heaped less flat, for the whole cluster (positive if flat is lower)": {"r²SCAN+rVV10": -0.1, "PBEsol": -0.22, "rev-vdW-DF2": -0.1, "HSE06+D3(BJ)": -0.08}, "binding per atom, against lone adatoms": {"r²SCAN+rVV10": 1.2, "PBEsol": 1.32, "rev-vdW-DF2": 1.15, "HSE06+D3(BJ)": 1.04}, "binding of the last atom, against a lone adatom": {"r²SCAN+rVV10": 2.02, "PBEsol": 2.17, "rev-vdW-DF2": 1.95}, "energy per atom over the bulk metal": {"r²SCAN+rVV10": 1.72, "PBEsol": 1.63, "rev-vdW-DF2": 1.46}, "binding per atom, against free atoms": {"r²SCAN+rVV10": 1.45, "PBEsol": 1.46, "rev-vdW-DF2": 1.31, "HSE06+D3(BJ)": 1.28}, "binding against two clusters, of 2 and 2 atoms": {"r²SCAN+rVV10": 1.32, "PBEsol": 1.26, "rev-vdW-DF2": 1.06, "HSE06+D3(BJ)": 1.12}}, "agreement_on_the_sign": {"heaped less flat, for the whole cluster (positive if flat is lower)": "all 4 methods agree", "binding per atom, against lone adatoms": "all 4 methods agree"}, "changes_of_form": ["Of the flat structures that r²SCAN+rVV10 followed, 3 became heaped. So the one that is given may be barely stable, or a saddle."], "structures_in_r²SCAN+rVV10": {"surface_cell_ang": [[11.53, 0.0], [-5.77, 9.99]], "flat": {"shape": "planar", "raised_atoms": 0, "distances_between_neighbours_ang": [2.59, 2.69, 2.7, 2.7, 2.7], "each_atom's_nearest_in_the_slab_ang": ["H 2.78, H 2.80, C 3.09, H 3.13", "H 2.80, H 3.15", "H 2.81, H 3.10", "H 2.74, H 3.02, H 3.07, C 3.14"], "heights_over_the_clean_slab's_highest_atom_but_H_ang": [3.03, 3.16, 3.14, 3.09], "largest_move_of_a_slab_atom_but_H_ang": 0.02, "bader_charge_e": 0.04, "atoms'_Hirshfeld_moments_muB": [0.0, 0.0, 0.0, 0.0], "moment_of_the_cell_muB": 0.0, "highest_filled_and_lowest_empty_level_on_the_mesh_from_the_vacuum_eV": [-4.41, -3.43], "binding_within_the_cluster_lifted_off_and_frozen_eV": 5.03, "binding_of_that_frozen_cluster_to_the_slab_eV": 0.67, "distance_to_its_periodic_image_ang": 7.7, "atoms_from_its_middle_ang": ["Ag 0.69 1.09 -0.07", "Ag -2.00 1.26 0.05", "Ag 2.00 -1.26 0.04", "Ag -0.69 -1.10 -0.02"], "nearest_slab_atoms_ang": ["H -0.58 -0.68 -2.72", "H -0.05 1.58 -2.71", "H 1.58 0.86 -2.72", "H -2.26 0.90 -2.72", "H 1.89 -1.76 -2.72", "H -0.33 -2.43 -2.70", "H -1.98 -1.76 -2.72", "C 0.97 1.69 -3.10", "H 3.31 -0.72 -2.72", "H 1.38 2.63 -2.72", "C -0.96 -1.63 -3.10", "H -2.51 2.64 -2.73", "C 2.90 -1.65 -3.12", "C -2.89 1.70 -3.12", "H 3.50 -2.47 -2.72", "H -3.89 1.55 -2.72"]}, "heaped": {"shape": "planar", "raised_atoms": 1, "distances_between_neighbours_ang": [2.58, 2.68, 2.68, 2.71, 2.72], "each_atom's_nearest_in_the_slab_ang": ["H 2.97, H 3.20", "H 2.30, H 2.33, H 2.49, C 2.67", "H 3.90", "H 2.81"], "heights_over_the_clean_slab's_highest_atom_but_H_ang": [3.3, 2.3, 4.24, 3.19], "largest_move_of_a_slab_atom_but_H_ang": 0.03, "bader_charge_e": 0.0, "atoms'_Hirshfeld_moments_muB": [0.0, 0.0, 0.0, 0.0], "moment_of_the_cell_muB": 0.0, "highest_filled_and_lowest_empty_level_on_the_mesh_from_the_vacuum_eV": [-4.36, -3.24], "binding_within_the_cluster_lifted_off_and_frozen_eV": 5.03, "binding_of_that_frozen_cluster_to_the_slab_eV": 0.77, "distance_to_its_periodic_image_ang": 7.4, "atoms_from_its_middle_ang": ["Ag -0.22 2.35 0.05", "Ag -0.89 -0.07 -0.96", "Ag 0.81 0.06 0.98", "Ag 0.30 -2.35 -0.07"], "nearest_slab_atoms_ang": ["H -1.60 -1.00 -2.93", "H -1.78 0.81 -2.93", "H 0.66 -0.32 -2.90", "C -2.20 -0.14 -3.28", "H 0.14 -2.55 -2.87", "H 0.33 2.38 -2.87", "H -3.22 -0.25 -2.88", "H -1.28 3.08 -2.88"]}}, "states_in_HSE06+D3(BJ)": {"flat": {"moment_of_the_cell_muB": 0.0, "highest_filled_and_lowest_empty_level_on_the_mesh_from_the_vacuum_eV": [-4.45, -3.12]}, "heaped": {"moment_of_the_cell_muB": 0.0, "highest_filled_and_lowest_empty_level_on_the_mesh_from_the_vacuum_eV": [-4.37, -3.03]}, "clean slab": {"band_edges_from_the_vacuum_on_a_3x3_mesh_through_Gamma_eV": [-4.23, -2.56]}, "D3's_part_of_heaped_less_flat_which_can_jump_with_coordination_eV": 0.03}, "lone_adatom": {"binding_against_the_free_atom_eV": {"r²SCAN+rVV10": 0.25, "PBEsol": 0.14, "rev-vdW-DF2": 0.16, "HSE06+D3(BJ)": 0.25}, "in_r²SCAN+rVV10": {"each_atom's_nearest_in_the_slab_ang": ["H 2.60, H 2.60, H 2.61"], "heights_over_the_clean_slab's_highest_atom_but_H_ang": [2.5], "largest_move_of_a_slab_atom_but_H_ang": 0.01, "bader_charge_e": 0.01, "atoms'_Hirshfeld_moments_muB": [0.8], "moment_of_the_cell_muB": 1.0, "highest_filled_and_lowest_empty_level_on_the_mesh_from_the_vacuum_eV": [-4.33, -3.39]}}, "free_atom's_unpaired_electrons": {"r²SCAN+rVV10": 1.0, "PBEsol": 1.0, "rev-vdW-DF2": 1.0, "HSE06+D3(BJ)": 1.0}, "bulk_metal_cohesive_energy_eV": {"r²SCAN+rVV10": 3.17, "PBEsol": 3.09, "rev-vdW-DF2": 2.77}, "clean_slab_in_r²SCAN+rVV10": {"band_edges_from_the_vacuum_on_a_3x3_mesh_through_Gamma_eV": [-3.96, -2.72]}, "other_runs": "Those of the lone adatom, the clean slab and the other references are in this pair's record of two atoms, and each smaller cluster's in its own.", "run_times": ["relaxations with a learned potential, and not DFT, 5 runs (103 atoms): 1 to 14 s each on one shared H100.", "search for a cluster's structures on the learned potential PET-MAD-S v1.6.0 (103 atoms): 445 s on 8 vCPUs (Intel Xeon).", "search for a cluster's structures on the learned potential PET-OMat-S v1.0.0 (103 atoms): 723 s on 8 vCPUs (Intel Xeon).", "r²SCAN+rVV10 points of a first look at a cluster, in the DFT code, 5 runs (103 atoms): 57 to 165 s each on 8 vCPUs (AMD EPYC, Intel Xeon).", "r²SCAN+rVV10 points of a first look at a cluster (first steps chosen on PET-OMat-S v1.0.0, corrected to them), in the DFT code, 9 runs (103 atoms): 63 to 175 s each on 8 vCPUs (AMD EPYC, Intel Xeon).", "r²SCAN+rVV10 points of a first look at a cluster (first steps chosen on PET-MAD-S v1.6.0, corrected to them), in the DFT code, 5 runs (103 atoms): 68 to 180 s each on 8 vCPUs (AMD EPYC, Intel Xeon).", "r²SCAN+rVV10 points that relax a cluster (first steps chosen on PET-OMat-S v1.0.0, corrected to them), in the DFT code, 4 runs (103 atoms): 50 to 247 s each on 8 vCPUs (AMD EPYC, Intel Xeon).", "r²SCAN+rVV10 points that relax a cluster (first steps chosen on PET-MAD-S v1.6.0, corrected to them), in the DFT code, 3 runs (103 atoms): 56 to 177 s each on 8 vCPUs (Intel Xeon).", "r²SCAN+rVV10 points that relax a cluster, with the search for lower states (first steps chosen on PET-OMat-S v1.0.0, corrected to them), in the DFT code, 2 runs (103 atoms): 259 to 513 s each on 16 vCPUs (AMD EPYC, Intel Xeon).", "r²SCAN+rVV10 points that relax a cluster, with the search for lower states, in the DFT code (103 atoms): 437 s on 16 vCPUs (AMD EPYC 9755).", "r²SCAN+rVV10 points that relax a cluster, with the search for lower states (first steps chosen on PET-MAD-S v1.6.0, corrected to them), in the DFT code (103 atoms): 378 s on 16 vCPUs (Intel Xeon).", "PBEsol points that relax a cluster, with the search for lower states, in the DFT code (103 atoms): 186 s on 16 vCPUs (AMD EPYC).", "rev-vdW-DF2 points that relax a cluster, with the search for lower states, in the DFT code (103 atoms): 214 s on 16 vCPUs (Intel Xeon).", "HSE06+D3(BJ) single point of a cluster on its slab, with the search for lower states, in the DFT code, 2 runs (103 atoms): 1,213 to 1,750 s each on 32 vCPUs (AMD EPYC 9755).", "r²SCAN+rVV10 single points of a cluster lifted off its slab, with the search for lower states, in the DFT code, 2 runs (4 atoms): 36 to 85 s each on 8 vCPUs (AMD EPYC, AMD EPYC 9755).", "PBEsol points that relax a cluster, with the search for lower states (first steps chosen on PET-MAD-S v1.6.0, corrected to them), in the DFT code (103 atoms): 109 s on 16 vCPUs (AMD EPYC).", "rev-vdW-DF2 points that relax a cluster, with the search for lower states (first steps chosen on PET-MAD-S v1.6.0, corrected to them), in the DFT code (103 atoms): 196 s on 16 vCPUs (Intel Xeon)."]}